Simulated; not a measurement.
{"material": "P-3m1 Mg₃Sb₂(0001) on Ibam SiS₂(010)", "family": "junctions of semiconductors and insulators", "design": {"substrate": "SiS2", "film": "Mg3Sb2", "fit": 1}, "method": "One abrupt interface between two stoichiometric slabs in vacuum, at 0 K, with the film strained to the substrate. Indices are on the axes of each space group's standard setting. Each crystal was relaxed beforehand in r²SCAN+rVV10 in VASP. The learned potential PET-MAD ranked its faces and endings, and with D3 chose the arrangement, and but for magnetic metals and some other magnets set the film's thinning and inner displacements and each slab's far face, which DFT holds as they are. r²SCAN+rVV10 in our DFT code (PAW, 480 eV, dipole correction) relaxed up to 6 Å on each side of the interface, and the same atoms of each slab alone, for up to three pairs of endings. The values are those of the pair with the highest work of separation less the cost of its two cuts, which is the potential's less what the bare slabs gain in DFT. Band edges are those of the unstrained bulk crystals in HSE06, plus any spin–orbit shift from r²SCAN in VASP, lined up by the atoms' potentials in each slab's middle, and followed to the interface along any field there.", "check_against_measurements": {"summary": "The valence offsets were compared with published measurements on 103 pairs, whatever face was measured, and the conduction offsets on 40, many of them derived from measured gaps. They were 0.91 and 0.93 eV off (root mean square). Half of the valence offsets were within 0.38 eV, but 19 missed by over 1 eV, and the worst by 3.9 eV. Sorted afterwards, those with a face that is said to be made neutral by a partly filled plane, or with a warning of a field, did no better than predicting no change, and those with a gap of over 6 eV were about 1.2 eV off. The work and the dipole are unchecked. About a fifth of the library was added after this comparison: most of its magnets, ordered alloys and semimetals, every crystal of over 24 atoms, and those with Pr, Nd or a noble gas.", "properties": {"valence offset": {"bar": "missed, with a mean error in a change of 0.92 eV, against a bar of 0.35 and 1.76 for predicting no change", "least_change_taken_as_resolved": "0.95 eV"}, "conduction offset": {"bar": "missed, with a mean error in a change of 0.70 eV, against a bar of 0.35 and 1.42 for predicting no change", "least_change_taken_as_resolved": "0.95 eV"}}}, "known_limit": "Our DFT code often warns that a k-mesh, which is shifted off Γ, lacks the crystal's symmetry. For 107 bulk crystals with that warning, the HSE06 gaps were within 0.1 eV of VASP's. Its effect on the slabs is untested.", "warnings": ["Nothing tests how far the two crystals would react in time, or whether this interface could be grown. Other faces, endings or oxygen contents can give very different values."], "caution": "Some of these results are doubtful; see the notes after them.", "substrate": {"formula": "SiS2", "space_group": "Ibam", "lattice_lengths_A": [5.58, 9.494, 5.525], "face": "(010)", "cells_in_the_ending": 1, "outer_planes_before_relaxing": "S₂, Si₂ at 1.1 Å, S₂ at 2.3 Å", "on_the_relaxed_bare_face": "each element's outermost atom lies at a depth of 0.0 Å for S and 1.2 Å for Si", "hse06_gap_eV": 3.88, "r2scan_rvv10_gap_without_spin_orbit_coupling_eV": 3.13, "spin_orbit_coupling_included": false, "bare_ionisation_energy_eV": 6.88, "bare_electron_affinity_eV": 3.01}, "film": {"formula": "Mg3Sb2", "space_group": "P-3m1", "lattice_lengths_A": [4.559, 4.559, 7.203], "face": "(0001)", "cells_in_the_ending": 1, "outer_planes_before_relaxing": "Mg, Sb at 1.0 Å, Mg at 2.6 Å", "on_the_relaxed_bare_face": "each element's outermost atom lies at a depth of 0.0 Å for Mg and 0.7 Å for Sb", "note": "The lattice lengths are the unstrained crystal's, and the bare levels the strained film's.", "hse06_gap_eV": 0.52, "r2scan_rvv10_gap_without_spin_orbit_coupling_eV": 0.54, "spin_orbit_coupling_included": true, "bare_ionisation_energy_eV": 3.96, "bare_electron_affinity_eV": 3.45}, "fit": "5 cells of Mg₃Sb₂(0001) on 3 of SiS₂(010), with [1-100] along [101], in 92.5 Å² and 172 atoms; the film is strained by +3.4% and −0.6% in the plane and −0.7% along its normal", "values": {"valence_offset_eV": 3.63, "conduction_offset_eV": 0.28, "work_of_separation_J_per_m2": 0.26, "shortest_distance_across_A": 2.69, "interface_dipole_eV": 0.71, "alignment": "staggered (type II), with the lower conduction edge in SiS₂ and the higher valence edge in Mg₃Sb₂"}, "standard_errors": {"valence_offset_eV": 0.2, "conduction_offset_eV": 0.2, "interface_dipole_eV": 0.2}, "definitions": {"valence_offset_eV": "The film's valence edge less the substrate's.", "conduction_offset_eV": "The film's conduction edge less the substrate's.", "work_of_separation_J_per_m2": "The energy to part the interface into two relaxed slabs, with the film still strained.", "shortest_distance_across_A": "The shortest distance between an atom of the substrate and one of the film.", "interface_dipole_eV": "How far joining raises the film's levels against the substrate's, from where a common vacuum level puts them.", "standard_errors": "Rough allowances for tied endings, a field in a slab, charge in r²SCAN's bands or a semimetal's gap on the k-mesh. They aren't statistical, and leave out the method's own error."}, "search": ["the learned potential PET-MAD, with D3's dispersion, relaxed 32 placings, and has a work of separation of 0.37 J/m² for this one", "SiS₂ ends, before relaxing and in one cell of its face, in S₂, Si₂ at 1.1 Å, S₂ at 2.3 Å", "Mg₃Sb₂ ends, before relaxing and in one cell of its face, in Mg, Sb at 1.0 Å, Mg at 2.6 Å"], "other_endings": [], "bonding": "shortest distance across 2.69 Å (Mg–S, the film's atom first); contacts within 1.17 times their covalent radii and 0.7 Å of both atoms' shortest: Mg–S 3.2 per nm² at 2.69–2.75 Å", "structure": {"cell_A": [[5.525, 5.58, 0.0], [-11.049, 5.58, 0.0], [0.0, 0.0, 60.48]], "symbols": "S S Si Si S S S S Si Si S S S S Si Si S S S S Si Si S S S S Si Si S S S S Si Si S S S S Si Si S S S S Si Si S S S S Si Si S S S S Si Si S S S S Si Si S S S S Si Si S S Mg Sb Mg Sb Mg Mg Sb Mg Sb Mg Mg Sb Mg Sb Mg Mg Sb Mg Sb Mg Mg Sb Mg Sb Mg Mg Sb Mg Sb Mg Mg Sb Mg Sb Mg Mg Sb Mg Sb Mg Mg Sb Mg Sb Mg Mg Sb Mg Sb Mg Mg Sb Mg Sb Mg Mg Sb Mg Sb Mg Mg Sb Mg Sb Mg Mg Sb Mg Sb Mg Mg Sb Mg Sb Mg Mg Sb Mg Sb Mg Mg Sb Mg Sb Mg Mg Sb Mg Sb Mg Mg Sb Mg Sb Mg Mg Sb Mg Sb Mg", "substrate_atoms": 72, "positions_from_the_learned_potential_A": [[-5.53, 9.52, 7.31], [-2.76, 7.23, 7.31], [-1.38, 8.37, 8.46], [-4.15, 8.37, 8.46], [-5.53, 7.21, 9.6], [-2.77, 9.53, 9.61], [-2.76, 6.75, 12.17], [-5.52, 9.99, 12.17], [-9.67, 5.58, 13.3], [-6.91, 5.58, 13.3], [-8.29, 4.41, 14.43], [-5.52, 6.75, 14.43], [-5.52, 9.54, 16.92], [-2.76, 7.2, 16.92], [-1.38, 8.37, 18.05], [-4.14, 8.37, 18.05], [-5.52, 7.2, 19.18], [-2.76, 9.54, 19.18], [-2.75, 6.81, 21.6], [-5.51, 9.89, 21.64], [-4.09, 5.62, 22.74], [-1.36, 5.68, 22.75], [-8.18, 4.29, 23.87], [0.06, 6.86, 23.82], [-0.0, 3.94, 7.31], [-8.29, 7.23, 7.31], [-6.91, 8.37, 8.46], [1.38, 2.79, 8.46], [-0.0, 1.63, 9.6], [2.76, 3.95, 9.61], [-8.29, 6.75, 12.17], [0.0, 4.41, 12.17], [1.38, 5.58, 13.3], [4.14, 5.58, 13.3], [2.76, 4.41, 14.43], [0.0, 1.17, 14.43], [0.0, 3.96, 16.92], [-8.29, 7.2, 16.92], [-6.91, 8.37, 18.05], [1.38, 2.79, 18.05], [0.0, 1.62, 19.18], [2.76, 3.96, 19.18], [-8.32, 6.68, 21.63], [-0.02, 4.45, 21.6], [-9.6, 5.42, 22.76], [-6.89, 5.53, 22.71], [2.67, 4.27, 23.79], [-5.55, 6.79, 23.85], [-5.53, 3.94, 7.31], [-2.76, 1.65, 7.31], [-1.38, 2.79, 8.46], [-4.15, 2.79, 8.46], [-0.0, 7.21, 9.6], [-2.77, 3.95, 9.61], [2.76, 6.75, 12.17], [-5.52, 4.41, 12.17], [-4.14, 5.58, 13.3], [-1.38, 5.58, 13.3], [-2.76, 4.41, 14.43], [0.0, 6.75, 14.43], [-5.52, 3.96, 16.92], [-2.76, 1.62, 16.92], [-1.38, 2.79, 18.05], [-4.14, 2.79, 18.05], [0.0, 7.2, 19.18], [-2.76, 3.96, 19.18], [2.9, 6.74, 21.7], [-5.45, 4.44, 21.59], [1.36, 5.63, 22.69], [4.17, 5.45, 22.8], [-2.72, 4.56, 23.97], [0.07, 0.89, 24.07], [2.88, 5.17, 53.17], [-5.62, 9.95, 52.57], [-7.37, 8.24, 50.81], [2.97, 5.31, 49.24], [-5.52, 10.11, 48.26], [2.97, 5.32, 46.33], [-5.53, 10.11, 45.35], [-7.36, 8.27, 43.72], [2.97, 5.31, 42.08], [-5.52, 10.11, 41.1], [2.97, 5.32, 39.17], [-5.53, 10.11, 38.19], [-7.36, 8.27, 36.56], [2.97, 5.31, 34.93], [-5.52, 10.11, 33.95], [2.97, 5.32, 32.02], [-5.52, 10.14, 31.18], [-6.46, 8.93, 28.83], [3.82, 5.97, 27.73], [-10.31, 5.36, 26.46], [-0.44, 8.51, 53.17], [-3.41, 2.14, 52.57], [0.36, 6.01, 50.81], [-5.87, 3.08, 49.24], [-3.31, 2.3, 48.26], [-5.87, 3.08, 46.33], [-3.32, 2.3, 45.35], [0.38, 6.04, 43.72], [-5.87, 3.08, 42.08], [-3.31, 2.3, 41.1], [-5.87, 3.08, 39.17], [-3.32, 2.3, 38.19], [0.38, 6.04, 36.56], [-5.87, 3.08, 34.93], [-3.31, 2.3, 33.95], [-5.87, 3.08, 32.02], [-3.36, 2.33, 31.01], [1.29, 5.69, 29.32], [-5.25, 3.84, 27.41], [-2.66, 3.01, 27.79], [-1.54, 4.05, 53.17], [1.01, 3.25, 52.57], [-0.74, 1.54, 50.81], [-1.45, 4.2, 49.24], [1.11, 3.41, 48.26], [-1.45, 4.2, 46.33], [1.1, 3.42, 45.35], [-0.73, 1.58, 43.72], [-1.45, 4.2, 42.08], [1.11, 3.41, 41.1], [-1.45, 4.2, 39.17], [1.1, 3.42, 38.19], [-0.73, 1.58, 36.56], [-1.45, 4.2, 34.93], [1.11, 3.41, 33.95], [-1.45, 4.2, 32.02], [1.11, 3.42, 31.14], [0.34, 2.3, 28.67], [-0.5, 4.77, 27.3], [2.08, 4.29, 26.38], [-9.28, 6.28, 53.17], [-6.73, 5.49, 52.57], [-2.95, 9.36, 50.81], [-9.19, 6.43, 49.24], [-6.63, 5.65, 48.26], [-9.19, 6.43, 46.33], [-6.63, 5.65, 45.35], [-2.94, 9.39, 43.72], [-9.19, 6.43, 42.08], [-6.63, 5.65, 41.1], [-9.19, 6.43, 39.17], [-6.63, 5.65, 38.19], [-2.94, 9.39, 36.56], [-9.19, 6.43, 34.93], [-6.63, 5.65, 33.95], [-9.19, 6.43, 32.02], [-6.67, 5.66, 31.12], [-7.75, 4.79, 28.65], [-8.3, 7.25, 27.2], [-5.64, 6.41, 26.5], [-4.86, 7.4, 53.17], [-2.31, 6.6, 52.57], [-4.06, 4.89, 50.81], [-4.77, 7.54, 49.24], [-2.21, 6.76, 48.26], [-4.77, 7.55, 46.33], [-2.21, 6.76, 45.35], [-4.04, 4.92, 43.72], [-4.77, 7.55, 42.08], [-2.21, 6.76, 41.1], [-4.77, 7.55, 39.17], [-2.21, 6.76, 38.19], [-4.04, 4.92, 36.56], [-4.77, 7.55, 34.93], [-2.21, 6.76, 33.95], [-4.77, 7.55, 32.02], [-2.22, 6.72, 31.0], [-4.23, 4.99, 29.83], [-4.03, 8.46, 27.42], [-1.55, 7.26, 28.09]], "relaxed_positions_A": [[-5.53, 9.52, 7.31], [-2.76, 7.23, 7.31], [-1.38, 8.37, 8.46], [-4.15, 8.37, 8.46], [-5.53, 7.21, 9.6], [-2.77, 9.53, 9.61], [-2.76, 6.75, 12.17], [-5.52, 9.99, 12.17], [-9.67, 5.58, 13.3], [-6.91, 5.58, 13.3], [-8.29, 4.41, 14.43], [-5.52, 6.75, 14.43], [-5.52, 9.54, 16.92], [-2.76, 7.2, 16.92], [-1.38, 8.37, 18.05], [-4.14, 8.37, 18.05], [-5.52, 7.2, 19.18], [-2.76, 9.54, 19.18], [-2.74, 6.82, 21.68], [-5.51, 9.91, 21.66], [-4.09, 5.65, 22.82], [-1.36, 5.68, 22.85], [-8.19, 4.31, 23.9], [0.09, 6.84, 23.89], [-0.0, 3.94, 7.31], [-8.29, 7.23, 7.31], [-6.91, 8.37, 8.46], [1.38, 2.79, 8.46], [-0.0, 1.63, 9.6], [2.76, 3.95, 9.61], [-8.29, 6.75, 12.17], [0.0, 4.41, 12.17], [1.38, 5.58, 13.3], [4.14, 5.58, 13.3], [2.76, 4.41, 14.43], [0.0, 1.17, 14.43], [0.0, 3.96, 16.92], [-8.29, 7.2, 16.92], [-6.91, 8.37, 18.05], [1.38, 2.79, 18.05], [0.0, 1.62, 19.18], [2.76, 3.96, 19.18], [-8.31, 6.68, 21.63], [-0.05, 4.46, 21.67], [-9.61, 5.44, 22.79], [-6.89, 5.55, 22.75], [2.69, 4.25, 23.79], [-5.57, 6.82, 23.88], [-5.53, 3.94, 7.31], [-2.76, 1.65, 7.31], [-1.38, 2.79, 8.46], [-4.15, 2.79, 8.46], [-0.0, 7.21, 9.6], [-2.77, 3.95, 9.61], [2.76, 6.75, 12.17], [-5.52, 4.41, 12.17], [-4.14, 5.58, 13.3], [-1.38, 5.58, 13.3], [-2.76, 4.41, 14.43], [0.0, 6.75, 14.43], [-5.52, 3.96, 16.92], [-2.76, 1.62, 16.92], [-1.38, 2.79, 18.05], [-4.14, 2.79, 18.05], [0.0, 7.2, 19.18], [-2.76, 3.96, 19.18], [2.87, 6.74, 21.72], [-5.43, 4.45, 21.65], [1.37, 5.61, 22.74], [4.18, 5.47, 22.83], [-2.74, 4.59, 24.07], [0.07, 0.94, 24.06], [2.88, 5.18, 53.15], [-5.61, 9.96, 52.54], [-7.36, 8.25, 50.78], [2.98, 5.32, 49.22], [-5.51, 10.12, 48.23], [2.98, 5.33, 46.3], [-5.52, 10.12, 45.32], [-7.35, 8.28, 43.69], [2.98, 5.32, 42.06], [-5.51, 10.12, 41.08], [2.98, 5.33, 39.15], [-5.52, 10.12, 38.17], [-7.35, 8.28, 36.54], [2.98, 5.32, 34.91], [-5.51, 10.12, 33.93], [2.98, 5.33, 32.0], [-5.5, 10.15, 31.13], [-6.42, 8.97, 28.79], [3.79, 5.98, 27.61], [-10.32, 5.36, 26.47], [-0.43, 8.52, 53.15], [-3.4, 2.15, 52.54], [0.37, 6.02, 50.78], [-5.86, 3.09, 49.22], [-3.3, 2.31, 48.23], [-5.86, 3.09, 46.3], [-3.31, 2.31, 45.32], [0.39, 6.05, 43.69], [-5.86, 3.09, 42.06], [-3.3, 2.31, 41.08], [-5.86, 3.09, 39.15], [-3.31, 2.31, 38.17], [0.39, 6.05, 36.54], [-5.86, 3.09, 34.91], [-3.3, 2.31, 33.93], [-5.86, 3.09, 32.0], [-3.35, 2.34, 30.95], [1.29, 5.66, 29.32], [-5.27, 3.81, 27.34], [-2.69, 3.0, 27.88], [-1.54, 4.06, 53.15], [1.01, 3.26, 52.54], [-0.73, 1.55, 50.78], [-1.44, 4.21, 49.22], [1.11, 3.42, 48.23], [-1.44, 4.21, 46.3], [1.11, 3.43, 45.32], [-0.72, 1.58, 43.69], [-1.44, 4.21, 42.06], [1.11, 3.42, 41.08], [-1.44, 4.21, 39.15], [1.11, 3.43, 38.17], [-0.72, 1.58, 36.54], [-1.44, 4.21, 34.91], [1.11, 3.42, 33.93], [-1.44, 4.21, 32.0], [1.12, 3.42, 31.1], [0.32, 2.27, 28.68], [-0.53, 4.75, 27.27], [2.04, 4.25, 26.4], [-9.27, 6.29, 53.15], [-6.72, 5.5, 52.54], [-2.94, 9.37, 50.78], [-9.18, 6.44, 49.22], [-6.62, 5.65, 48.23], [-9.18, 6.44, 46.3], [-6.62, 5.66, 45.32], [-2.93, 9.4, 43.69], [-9.18, 6.44, 42.06], [-6.62, 5.65, 41.08], [-9.18, 6.44, 39.15], [-6.62, 5.66, 38.17], [-2.93, 9.4, 36.54], [-9.18, 6.44, 34.91], [-6.62, 5.65, 33.93], [-9.18, 6.44, 32.0], [-6.66, 5.67, 31.09], [-7.76, 4.76, 28.65], [-8.32, 7.22, 27.17], [-5.68, 6.4, 26.56], [-4.85, 7.41, 53.15], [-2.3, 6.61, 52.54], [-4.05, 4.9, 50.78], [-4.76, 7.55, 49.22], [-2.2, 6.77, 48.23], [-4.76, 7.56, 46.3], [-2.2, 6.77, 45.32], [-4.03, 4.93, 43.69], [-4.76, 7.56, 42.06], [-2.2, 6.77, 41.08], [-4.76, 7.56, 39.15], [-2.2, 6.77, 38.17], [-4.03, 4.93, 36.54], [-4.76, 7.56, 34.91], [-2.2, 6.77, 33.93], [-4.76, 7.56, 32.0], [-2.22, 6.73, 30.96], [-4.25, 4.97, 29.83], [-3.99, 8.44, 27.28], [-1.54, 7.24, 28.12]], "largest_force_eV_per_A": 0.027}, "notes_on_the_results": {"warnings": ["In r²SCAN's narrower gaps the two crystals' bands overlap, so charge that passes between them may make the offsets too small.", "The joined cell has rearranged, moving an atom of Mg in Mg₃Sb₂ by 1.6 Å, and another search could end elsewhere.", "Alone, the slab of Mg₃Sb₂ has rearranged, moving an atom of Mg by 2.1 Å. Its bare levels are that slab's, and the work is measured against it."]}, "run_times": ["structure search with the learned potential PET-MAD and D3 (172 atoms): 324 s on 16 vCPUs (AMD EPYC).", "r²SCAN+rVV10 potentials and edges of a bulk crystal in our DFT code, 2 runs (5 to 6 atoms): 4 to 9 s each on 16 vCPUs (AMD EPYC).", "HSE06 band edges of a bulk crystal in our DFT code, 2 runs (5 to 6 atoms): 7 to 8 s each on 16 vCPUs (AMD EPYC).", "r²SCAN+rVV10 relaxation of a slab in our DFT code, 3 runs (72 to 172 atoms): 61 to 601 s each on 16 vCPUs (Intel Xeon).", "r²SCAN+rVV10 single point of a slab in our DFT code, 3 runs (72 to 172 atoms): 50 to 237 s each on 16 vCPUs (Intel Xeon)."]}